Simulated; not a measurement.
{"material": "amorphous Al₄₈Si₄₇Sr₅ oxynitride with 23% N", "family": "silicate, aluminate and oxynitride glasses", "design": {"Al": 48, "Mg": 0, "Sr": 5, "La": 0, "Y": 0, "Sc": 0, "Ta": 0, "Ti": 0, "nitrogen": 23}, "nominal_atomic_percent": {"Al": 18.95, "Si": 18.55, "Sr": 1.97, "O": 46.61, "N": 13.92}, "method": "One small cell of this glass, which a learned potential quenched from the melt. r²SCAN in the DFT code relaxed the atoms without spin, in a cell whose volume the potential had set, and HSE06 was run on the result. A gap lies between a cell's highest filled and lowest empty levels at Γ, so tail and defect states count. The formation energy is from the elements' crystals and O₂ and N₂ molecules, with no correction. The quench is many orders of magnitude faster than any real melt's, and the glass has no hydrogen or pores, so a deposited film may be denser or lighter. This composition may crystallise, unmix or lose nitrogen when it is really melted.", "check_against_measurements": "None of these values has been checked against measurements.", "atoms_in_the_cell": {"Al": 15, "N": 11, "O": 38, "Si": 15, "Sr": 2}, "shows_crystalline_order": false, "formation_energy_ev_per_atom": -2.599, "r2scan_gap_ev": 3.825, "hse06_gap_ev": 4.767, "relaxation": {"converged": true, "steps": 13, "energy_change_ev": -0.117, "largest_force_left_ev_per_angstrom": 0.055}, "structure_from_the_learned_potential": {"cubic_cell_side_angstrom": 10.073, "positions_angstrom": {"Al": [[3.117, 3.489, 4.711], [9.555, 4.13, 9.857], [4.62, 8.651, 5.835], [10.054, 6.889, 9.067], [0.171, 4.5, 5.432], [0.779, 9.838, 8.791], [3.727, 3.024, 7.335], [9.031, 8.963, 1.038], [2.668, 8.389, 8.114], [5.484, 9.778, 3.041], [5.452, 5.519, 6.304], [3.306, 10.038, 0.835], [4.141, 4.834, 1.955], [1.909, 2.329, 1.991], [2.245, 4.303, 9.392]], "N": [[4.441, 1.394, 0.788], [3.394, 3.239, 2.875], [7.725, 4.497, 10.021], [9.696, 9.299, 2.784], [5.609, 3.728, 1.653], [6.984, 1.804, 9.927], [5.79, 6.726, 10.038], [0.982, 0.786, 7.292], [4.579, 8.734, 1.618], [2.117, 0.516, 2.044], [9.495, 2.558, 8.849]], "O": [[1.922, 3.223, 7.824], [2.454, 9.598, 9.423], [3.415, 5.423, 0.446], [1.801, 3.099, 0.456], [9.126, 4.381, 4.005], [7.854, 8.007, 6.697], [7.33, 8.735, 0.816], [10.024, 7.601, 0.601], [3.784, 4.494, 8.441], [0.711, 5.267, 9.162], [1.467, 10.031, 4.69], [5.426, 9.577, 9.325], [7.897, 0.532, 7.707], [4.652, 6.983, 6.023], [7.088, 5.568, 5.614], [2.135, 8.122, 2.966], [4.768, 1.858, 8.139], [4.053, 6.267, 2.959], [8.018, 2.817, 2.181], [0.886, 8.134, 8.154], [0.47, 2.429, 2.993], [9.894, 4.521, 1.507], [9.798, 3.017, 6.236], [3.113, 9.339, 6.62], [4.519, 3.968, 5.868], [5.939, 9.736, 6.151], [5.936, 5.442, 8.056], [7.009, 9.136, 3.34], [8.673, 7.456, 4.377], [9.637, 5.942, 6.221], [8.37, 6.627, 8.707], [3.597, 7.08, 8.524], [2.997, 1.929, 5.778], [9.391, 0.102, 9.785], [1.784, 4.579, 4.844], [8.414, 0.014, 5.225], [5.477, 1.429, 3.317], [4.343, 8.845, 4.087]], "Si": [[7.032, 3.273, 0.87], [1.294, 9.637, 3.107], [7.489, 9.577, 6.516], [3.758, 7.83, 2.88], [8.274, 6.684, 5.8], [4.733, 2.355, 2.162], [7.083, 5.853, 9.249], [0.503, 2.409, 7.534], [2.107, 0.533, 6.05], [9.427, 3.508, 2.659], [4.451, 5.895, 9.174], [8.381, 1.31, 9.073], [5.834, 8.392, 0.373], [5.405, 1.193, 9.472], [8.476, 9.048, 3.932]], "Sr": [[0.334, 6.5, 2.786], [7.35, 2.703, 4.92]]}}, "structure_relaxed_by_dft": {"cubic_cell_side_angstrom": 10.073, "positions_angstrom": {"Al": [[3.066, 3.496, 4.669], [9.704, 4.047, 9.944], [4.659, 8.669, 5.847], [10.059, 6.874, 9.102], [0.132, 4.465, 5.444], [0.772, 9.812, 8.802], [3.729, 3.008, 7.314], [9.054, 8.924, 1.068], [2.679, 8.371, 8.127], [5.5, 9.827, 3.038], [5.408, 5.528, 6.349], [3.313, 10.057, 0.827], [4.188, 4.879, 1.947], [1.868, 2.367, 1.952], [2.266, 4.309, 9.365]], "N": [[4.369, 1.471, 0.706], [3.361, 3.295, 2.811], [7.809, 4.489, 10.019], [9.741, 9.257, 2.812], [5.639, 3.742, 1.653], [6.979, 1.791, 9.931], [5.802, 6.701, 0.013], [1.005, 0.762, 7.307], [4.607, 8.787, 1.62], [2.121, 0.554, 2.033], [9.51, 2.499, 8.875]], "O": [[1.945, 3.195, 7.853], [2.45, 9.58, 9.433], [3.435, 5.375, 0.428], [1.597, 3.173, 0.433], [9.055, 4.318, 4.048], [7.678, 7.892, 6.652], [7.354, 8.713, 0.835], [10.069, 7.58, 0.639], [3.808, 4.495, 8.405], [0.723, 5.263, 9.154], [1.523, 10.028, 4.682], [5.439, 9.574, 9.338], [7.917, 0.371, 7.8], [4.65, 6.998, 6.026], [7.001, 5.493, 5.567], [2.183, 8.141, 2.948], [4.797, 1.847, 8.093], [4.115, 6.305, 2.955], [8.041, 2.8, 2.15], [0.894, 8.11, 8.163], [0.474, 2.438, 3.004], [9.875, 4.577, 1.594], [9.849, 3.001, 6.27], [3.145, 9.34, 6.638], [4.505, 3.971, 5.828], [5.973, 9.772, 6.137], [5.951, 5.45, 8.088], [7.079, 9.361, 3.329], [8.527, 7.415, 4.297], [9.565, 5.938, 6.148], [8.366, 6.707, 8.759], [3.636, 7.081, 8.54], [2.975, 1.94, 5.764], [9.421, 0.078, 9.842], [1.742, 4.589, 4.835], [8.545, 9.936, 5.331], [5.379, 1.475, 3.275], [4.401, 8.853, 4.09]], "Si": [[7.065, 3.285, 0.847], [1.33, 9.647, 3.101], [7.508, 9.508, 6.538], [3.801, 7.862, 2.88], [8.18, 6.635, 5.73], [4.683, 2.392, 2.095], [7.132, 5.851, 9.286], [0.518, 2.382, 7.561], [2.122, 0.522, 6.063], [9.421, 3.503, 2.694], [4.486, 5.88, 9.179], [8.387, 1.263, 9.1], [5.856, 8.38, 0.386], [5.404, 1.193, 9.449], [8.501, 9.051, 3.95]], "Sr": [[0.372, 6.503, 2.861], [6.983, 3.02, 4.669]]}}, "run_times": ["a learned potential's quench at 7 K/ps in LAMMPS, 4 melts to a run, 4 runs (398 to 403 atoms): 3,564 to 4,598 s each on 4 vCPUs (AMD EPYC, Intel Xeon).", "a learned potential's quench of 6 small cells in LAMMPS (81 atoms): 283 s on 4 vCPUs (AMD EPYC).", "r²SCAN relaxation, 6 runs (78 to 81 atoms): 17 to 56 s each on 16 vCPUs (AMD EPYC, Intel Xeon).", "r²SCAN single point, 6 runs (78 to 81 atoms): 6 to 8 s each on 16 vCPUs (AMD EPYC).", "HSE06 single point, 6 runs (78 to 81 atoms): 11 to 19 s each on 16 vCPUs (AMD EPYC)."]}